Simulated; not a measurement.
{"material": "P4₂/mnm MgF₂(110) on P6₃/m Ba₄Ta₂O₉(10-12)", "family": "junctions of semiconductors and insulators", "design": {"substrate": "Ba4Ta2O9", "film": "MgF2", "fit": 1}, "method": "One abrupt interface between two stoichiometric slabs in vacuum, at 0 K, with the film strained to the substrate. Indices are on the axes of each space group's standard setting. Each crystal was relaxed beforehand in r²SCAN+rVV10 in VASP. The learned potential PET-MAD ranked its faces and endings, and with D3 chose the arrangement, and but for magnetic metals and some other magnets set the film's thinning and inner displacements and each slab's far face, which DFT holds as they are. r²SCAN+rVV10 in our DFT code (PAW, 480 eV, dipole correction) relaxed up to 6 Å on each side of the interface, and the same atoms of each slab alone, for up to three pairs of endings. The values are those of the pair with the highest work of separation less the cost of its two cuts, which is the potential's less what the bare slabs gain in DFT. Band edges are those of the unstrained bulk crystals in HSE06, plus any spin–orbit shift from r²SCAN in VASP, lined up by the atoms' potentials in each slab's middle, and followed to the interface along any field there.", "check_against_measurements": {"summary": "The valence offsets were compared with published measurements on 103 pairs, whatever face was measured, and the conduction offsets on 40, many of them derived from measured gaps. They were 0.91 and 0.93 eV off (root mean square). Half of the valence offsets were within 0.38 eV, but 19 missed by over 1 eV, and the worst by 3.9 eV. Sorted afterwards, those with a face that is said to be made neutral by a partly filled plane, or with a warning of a field, did no better than predicting no change, and those with a gap of over 6 eV were about 1.2 eV off. The work and the dipole are unchecked. About a fifth of the library was added after this comparison: most of its magnets, ordered alloys and semimetals, every crystal of over 24 atoms, and those with Pr, Nd or a noble gas.", "properties": {"valence offset": {"bar": "missed, with a mean error in a change of 0.92 eV, against a bar of 0.35 and 1.76 for predicting no change", "least_change_taken_as_resolved": "0.95 eV"}, "conduction offset": {"bar": "missed, with a mean error in a change of 0.70 eV, against a bar of 0.35 and 1.42 for predicting no change", "least_change_taken_as_resolved": "0.95 eV"}}}, "warnings": ["Only those faces of Ba₄Ta₂O₉ that have small cells were tried, so it may have one of lower energy.", "Nothing tests how far the two crystals would react in time, or whether this interface could be grown. Other faces, endings or oxygen contents can give very different values."], "caution": "Some of these results are doubtful; see the notes after them.", "substrate": {"formula": "Ba4Ta2O9", "space_group": "P6_3/m", "lattice_lengths_A": [6.069, 6.069, 16.417], "face": "(10-12)", "cells_in_the_ending": 1, "outer_planes_before_relaxing": "O, BaO at 0.7 Å, BaO₂ at 1.1 Å, Ta at 1.4 Å (the cut goes through a plane of Ba₃O₃, and leaves it partly filled, with BaO)", "on_the_relaxed_bare_face": "each element's outermost atom lies at a depth of 0.0 Å for O, 0.4 Å for Ba and 1.1 Å for Ta", "hse06_gap_eV": 5.6, "r2scan_rvv10_gap_without_spin_orbit_coupling_eV": 4.56, "spin_orbit_coupling_included": true, "bare_ionisation_energy_eV": 5.74, "bare_electron_affinity_eV": 0.14}, "film": {"formula": "MgF2", "space_group": "P4_2/mnm", "lattice_lengths_A": [4.586, 4.586, 3.027], "face": "(110)", "cells_in_the_ending": 1, "outer_planes_before_relaxing": "F, Mg₂F₂ at 1.3 Å, F at 2.6 Å", "on_the_relaxed_bare_face": "each element's outermost atom lies at a depth of 0.0 Å for F and 1.1 Å for Mg", "note": "The lattice lengths are the unstrained crystal's, and the bare levels the strained film's.", "hse06_gap_eV": 9.63, "r2scan_rvv10_gap_without_spin_orbit_coupling_eV": 8.14, "spin_orbit_coupling_included": false, "bare_ionisation_energy_eV": 11.36, "bare_electron_affinity_eV": 1.72}, "fit": "6 cells of MgF₂(110) on 1 of Ba₄Ta₂O₉(10-12), with [001] along [1-210], in 118.3 Å² and 366 atoms; the film is strained by +0.3% and +0.2% in the plane and +0.1% along its normal", "values": {"valence_offset_eV": -4.45, "conduction_offset_eV": -0.42, "work_of_separation_J_per_m2": 0.76, "shortest_distance_across_A": 1.94, "interface_dipole_eV": 1.16, "alignment": "staggered (type II), with the lower conduction edge in MgF₂ and the higher valence edge in Ba₄Ta₂O₉"}, "standard_errors": {}, "definitions": {"valence_offset_eV": "The film's valence edge less the substrate's.", "conduction_offset_eV": "The film's conduction edge less the substrate's.", "work_of_separation_J_per_m2": "The energy to part the interface into two relaxed slabs, with the film still strained.", "shortest_distance_across_A": "The shortest distance between an atom of the substrate and one of the film.", "interface_dipole_eV": "How far joining raises the film's levels against the substrate's, from where a common vacuum level puts them."}, "search": ["the learned potential PET-MAD, with D3's dispersion, relaxed 32 placings, and has a work of separation of 0.89 J/m² for this one", "Ba₄Ta₂O₉ ends, before relaxing and in one cell of its face, in O, BaO at 0.7 Å, BaO₂ at 1.1 Å, Ta at 1.4 Å (the cut goes through a plane of Ba₃O₃, and leaves it partly filled, with BaO)", "MgF₂ ends, before relaxing and in one cell of its face, in F, Mg₂F₂ at 1.3 Å, F at 2.6 Å"], "other_endings": [], "bonding": "shortest distance across 1.94 Å (Mg–O, the film's atom first); contacts within 1.17 times their covalent radii and 0.7 Å of both atoms' shortest: Mg–O 1.7 per nm² at 1.94–1.98 Å, F–Ba 5.1 per nm² at 2.64–3.00 Å, Mg–Ba 0.8 per nm² at 3.37 Å", "structure": {"cell_A": [[6.069, 0.0, 0.0], [0.0, 19.495, 0.0], [0.0, 0.0, 56.0]], "symbols": "O O Ba O O Ba Ta O O O Ba O O Ta Ba Ba Ta O O Ba O O O O Ta Ba O O O Ba Ba O O O Ba Ta O O O O Ba O O Ta Ba Ba Ta O O Ba O O O O Ta Ba O O O Ba Ba O O O Ba Ta O O O O Ba O O Ta Ba Ba Ta O O Ba O O O O Ta Ba O O O Ba Ba O O O Ba Ta O O O O Ba O O Ta Ba Ba Ta O O Ba O O O O Ta Ba O O O Ba Ba O O O Ba Ta O O O O Ba O O Ta Ba Ba Ta O O Ba O O O Ta Ba O O Ba O O F Mg Mg F F F F Mg Mg F F F F Mg Mg F F F F Mg Mg F F F F Mg Mg F F F F Mg Mg F F F F Mg Mg F F F F Mg Mg F F F F Mg Mg F F F F Mg Mg F F F F Mg Mg F F F F Mg Mg F F F F Mg Mg F F F F Mg Mg F F F F Mg Mg F F F F Mg Mg F F F F Mg Mg F F F F Mg Mg F F F F Mg Mg F F F F Mg Mg F F F F Mg Mg F F F F Mg Mg F F F F Mg Mg F F F F Mg Mg F F F F Mg Mg F F F F Mg Mg F F F F Mg Mg F F F F Mg Mg F F F F Mg Mg F F F F Mg Mg F F F F Mg Mg F F F F Mg Mg F F F F Mg Mg F F F F Mg Mg F F F F Mg Mg F F F F Mg Mg F F F", "substrate_atoms": 150, "positions_from_the_learned_potential_A": [[4.52, 13.92, 6.86], [1.44, 13.93, 7.11], [6.01, 11.85, 7.26], [2.99, 11.54, 7.58], [2.52, 4.76, 7.48], [0.05, 4.12, 7.75], [3.07, 13.55, 7.93], [3.13, 15.15, 9.06], [4.84, 10.04, 9.14], [4.55, 12.76, 9.34], [0.01, 14.87, 9.03], [4.73, 5.74, 9.18], [4.27, 3.0, 9.28], [3.06, 4.81, 9.24], [0.11, 7.96, 9.24], [3.04, 17.58, 9.38], [3.22, 10.99, 9.5], [1.81, 12.62, 9.61], [1.93, 9.64, 9.84], [0.11, 0.86, 10.14], [1.55, 3.26, 9.6], [1.84, 6.12, 9.9], [2.66, 0.63, 9.96], [1.0, 17.02, 10.61], [3.06, 2.31, 10.81], [0.12, 11.46, 11.18], [3.58, 11.31, 11.36], [3.33, 4.32, 11.37], [4.4, 17.21, 11.39], [0.03, 4.67, 11.57], [3.09, 14.1, 11.54], [4.56, 1.75, 11.81], [5.83, 14.66, 11.75], [5.7, 7.68, 11.82], [3.01, 7.44, 11.84], [6.05, 16.65, 12.19], [1.67, 2.21, 12.12], [0.42, 18.24, 13.15], [1.21, 12.79, 13.28], [1.46, 15.67, 13.45], [3.03, 17.97, 13.45], [1.63, 8.8, 13.63], [1.17, 6.05, 13.65], [0.0, 7.84, 13.7], [3.03, 10.99, 13.76], [0.0, 1.24, 13.76], [6.07, 14.14, 13.82], [4.9, 15.94, 13.87], [4.44, 13.18, 13.89], [3.03, 4.02, 14.06], [4.61, 6.32, 14.07], [4.85, 9.19, 14.24], [5.65, 3.74, 14.37], [4.25, 0.06, 15.2], [0.0, 5.34, 15.3], [3.03, 14.71, 15.54], [0.42, 14.32, 15.66], [0.29, 7.41, 15.78], [1.4, 0.45, 15.8], [3.03, 7.53, 15.97], [-0.0, 17.28, 15.97], [1.63, 4.88, 16.14], [2.74, 17.41, 16.17], [2.62, 10.5, 16.28], [6.07, 10.11, 16.41], [3.03, 19.48, 16.65], [4.85, 5.26, 16.75], [3.45, 1.58, 17.57], [4.25, 15.63, 17.71], [4.49, 18.5, 17.88], [0.0, 1.31, 17.88], [4.66, 11.64, 18.06], [4.2, 8.88, 18.07], [3.03, 10.68, 18.12], [-0.0, 13.83, 18.19], [3.03, 4.08, 18.19], [3.03, 16.98, 18.25], [1.87, 18.77, 18.3], [1.4, 16.02, 18.32], [6.07, 6.85, 18.49], [1.58, 9.15, 18.5], [1.82, 12.02, 18.66], [2.62, 6.58, 18.8], [1.21, 2.89, 19.62], [3.03, 8.17, 19.72], [0.0, 17.54, 19.97], [3.45, 17.15, 20.09], [3.32, 10.24, 20.2], [4.44, 3.28, 20.23], [-0.0, 10.37, 20.4], [3.03, 0.62, 20.4], [4.66, 7.71, 20.57], [5.78, 0.75, 20.6], [5.65, 13.34, 20.71], [3.03, 12.94, 20.83], [6.07, 2.82, 21.07], [1.82, 8.1, 21.17], [0.42, 4.41, 22.0], [1.21, 18.46, 22.14], [1.46, 1.84, 22.3], [3.03, 4.14, 22.31], [1.63, 14.47, 22.48], [1.17, 11.71, 22.5], [0.0, 13.51, 22.55], [3.03, 16.66, 22.61], [-0.0, 6.91, 22.61], [6.07, 0.32, 22.68], [4.9, 2.11, 22.73], [4.44, 18.85, 22.74], [3.03, 9.69, 22.92], [4.61, 11.99, 22.92], [4.85, 14.86, 23.09], [5.65, 9.41, 23.22], [4.13, 6.03, 24.06], [0.01, 11.01, 24.22], [3.03, 0.72, 24.52], [0.36, 0.47, 24.52], [0.25, 13.01, 24.62], [1.28, 6.28, 24.72], [3.0, 13.41, 24.85], [0.03, 3.45, 24.73], [1.65, 10.5, 25.06], [2.76, 3.81, 24.9], [2.57, 16.06, 24.91], [6.0, 16.09, 25.07], [2.94, 5.82, 25.52], [4.96, 10.79, 25.76], [3.31, 7.49, 26.42], [4.38, 2.07, 26.29], [4.48, 4.89, 26.7], [5.91, 7.04, 26.54], [4.26, 17.94, 26.28], [4.31, 14.97, 26.81], [2.9, 16.7, 26.67], [5.92, 0.19, 27.14], [3.02, 10.11, 27.17], [3.05, 3.24, 27.01], [1.82, 4.96, 27.08], [1.48, 2.18, 26.9], [5.97, 12.84, 27.56], [1.52, 14.89, 27.02], [1.32, 17.72, 26.78], [2.98, 12.6, 27.55], [2.95, 14.31, 28.43], [6.04, 3.76, 28.49], [3.55, 2.97, 28.77], [3.07, 16.34, 28.58], [6.01, 16.24, 28.74], [4.5, 14.15, 29.54], [1.51, 14.17, 29.63], [4.54, 14.52, 49.14], [4.55, 11.27, 47.74], [6.06, 14.52, 47.99], [6.07, 12.49, 47.96], [6.07, 10.04, 47.95], [4.54, 14.51, 46.59], [4.55, 11.27, 45.84], [4.55, 14.52, 44.62], [6.06, 11.27, 44.54], [6.07, 9.31, 44.59], [6.07, 13.23, 44.58], [4.55, 11.26, 43.29], [4.55, 14.52, 42.61], [4.55, 11.27, 41.33], [6.06, 14.52, 41.33], [6.06, 12.55, 41.33], [6.06, 9.98, 41.33], [4.55, 14.51, 40.05], [4.55, 11.27, 39.36], [4.55, 14.52, 38.08], [6.06, 11.27, 38.08], [6.06, 9.3, 38.08], [6.06, 13.23, 38.08], [4.55, 11.26, 36.8], [4.55, 14.52, 36.12], [4.55, 11.27, 34.77], [6.06, 14.52, 34.82], [6.07, 12.54, 34.75], [6.06, 9.97, 34.82], [4.55, 14.55, 33.53], [4.55, 11.03, 32.73], [4.53, 14.41, 31.52], [6.07, 11.24, 31.38], [6.07, 9.19, 31.27], [6.06, 13.15, 31.73], [4.57, 11.17, 30.1], [4.54, 8.02, 49.14], [4.55, 4.77, 47.74], [6.06, 8.02, 47.99], [6.07, 5.99, 47.96], [6.07, 3.54, 47.95], [4.54, 8.01, 46.59], [4.55, 4.78, 45.84], [4.55, 8.02, 44.62], [6.06, 4.77, 44.54], [6.07, 2.81, 44.59], [6.07, 6.73, 44.58], [4.55, 4.77, 43.29], [4.55, 8.02, 42.61], [4.55, 4.77, 41.33], [6.06, 8.02, 41.33], [6.06, 6.06, 41.33], [6.06, 3.49, 41.33], [4.55, 8.02, 40.05], [4.55, 4.77, 39.36], [4.55, 8.02, 38.08], [6.06, 4.77, 38.08], [6.06, 2.81, 38.08], [6.06, 6.73, 38.08], [4.55, 4.77, 36.8], [4.55, 8.02, 36.12], [4.54, 4.77, 34.85], [6.07, 8.04, 34.89], [6.07, 6.07, 34.79], [6.07, 3.49, 34.81], [4.54, 8.05, 33.58], [4.53, 4.74, 32.88], [4.56, 8.04, 31.7], [0.02, 4.86, 31.7], [6.06, 2.81, 31.32], [0.03, 6.82, 31.66], [4.68, 5.02, 30.39], [4.54, 1.53, 49.14], [4.55, 17.77, 47.74], [6.06, 1.52, 47.99], [6.07, 18.99, 47.96], [6.07, 16.54, 47.95], [4.54, 1.52, 46.59], [4.55, 17.77, 45.84], [4.55, 1.52, 44.62], [6.06, 17.77, 44.54], [6.07, 15.81, 44.59], [6.07, 0.23, 44.58], [4.55, 17.76, 43.29], [4.55, 1.53, 42.61], [4.55, 17.77, 41.33], [6.06, 1.52, 41.33], [6.06, 19.05, 41.33], [6.06, 16.48, 41.33], [4.55, 1.52, 40.05], [4.55, 17.77, 39.36], [4.55, 1.52, 38.08], [6.06, 17.77, 38.08], [6.06, 15.8, 38.08], [6.06, 0.24, 38.08], [4.55, 17.76, 36.8], [4.55, 1.53, 36.12], [4.53, 17.76, 34.83], [6.06, 1.52, 34.89], [6.06, 19.07, 34.8], [6.06, 16.51, 34.8], [4.55, 1.57, 33.56], [4.48, 17.85, 32.85], [4.5, 1.56, 31.65], [6.05, 17.82, 31.69], [6.04, 15.8, 31.51], [6.05, 0.38, 31.52], [4.66, 17.95, 30.32], [1.51, 14.52, 49.14], [1.51, 11.27, 47.74], [3.03, 14.52, 47.99], [3.03, 12.49, 47.96], [3.03, 10.04, 47.95], [1.51, 14.51, 46.59], [1.51, 11.27, 45.84], [1.51, 14.52, 44.62], [3.03, 11.27, 44.54], [3.03, 9.31, 44.59], [3.03, 13.23, 44.58], [1.51, 11.26, 43.29], [1.51, 14.52, 42.61], [1.51, 11.27, 41.33], [3.03, 14.52, 41.33], [3.03, 12.55, 41.33], [3.03, 9.98, 41.33], [1.51, 14.51, 40.05], [1.51, 11.27, 39.36], [1.51, 14.52, 38.08], [3.03, 11.27, 38.08], [3.03, 9.3, 38.08], [3.03, 13.23, 38.08], [1.51, 11.26, 36.8], [1.51, 14.52, 36.12], [1.51, 11.27, 34.77], [3.03, 14.52, 34.81], [3.03, 12.54, 34.75], [3.03, 9.98, 34.83], [1.5, 14.56, 33.55], [1.52, 11.02, 32.73], [1.51, 14.42, 31.57], [3.04, 11.26, 31.34], [3.05, 9.2, 31.23], [3.02, 13.14, 31.76], [1.5, 11.15, 30.11], [1.51, 8.02, 49.14], [1.51, 4.77, 47.74], [3.03, 8.02, 47.99], [3.03, 5.99, 47.96], [3.03, 3.54, 47.95], [1.51, 8.01, 46.59], [1.51, 4.78, 45.84], [1.51, 8.02, 44.62], [3.03, 4.77, 44.54], [3.03, 2.81, 44.59], [3.03, 6.73, 44.58], [1.51, 4.77, 43.29], [1.51, 8.02, 42.61], [1.51, 4.77, 41.33], [3.03, 8.02, 41.33], [3.03, 6.06, 41.33], [3.03, 3.49, 41.33], [1.51, 8.02, 40.05], [1.51, 4.77, 39.36], [1.51, 8.02, 38.08], [3.03, 4.77, 38.08], [3.03, 2.81, 38.08], [3.03, 6.73, 38.08], [1.51, 4.77, 36.8], [1.51, 8.02, 36.12], [1.53, 4.77, 34.85], [3.03, 8.04, 34.91], [3.03, 6.07, 34.82], [3.03, 3.49, 34.85], [1.53, 8.06, 33.59], [1.56, 4.75, 32.88], [1.53, 8.08, 31.71], [3.06, 4.79, 31.43], [3.0, 2.82, 31.57], [3.03, 6.79, 31.53], [1.44, 4.89, 30.36], [1.51, 1.53, 49.14], [1.51, 17.77, 47.74], [3.03, 1.52, 47.99], [3.03, 18.99, 47.96], [3.03, 16.54, 47.95], [1.51, 1.52, 46.59], [1.51, 17.77, 45.84], [1.51, 1.52, 44.62], [3.03, 17.77, 44.54], [3.03, 15.81, 44.59], [3.03, 0.23, 44.58], [1.51, 17.76, 43.29], [1.51, 1.53, 42.61], [1.51, 17.77, 41.33], [3.03, 1.52, 41.33], [3.03, 19.05, 41.33], [3.03, 16.48, 41.33], [1.51, 1.52, 40.05], [1.51, 17.77, 39.36], [1.51, 1.52, 38.08], [3.03, 17.77, 38.08], [3.03, 15.8, 38.08], [3.03, 0.24, 38.08], [1.51, 17.76, 36.8], [1.51, 1.53, 36.12], [1.52, 17.76, 34.83], [3.03, 1.53, 34.89], [3.03, 19.08, 34.84], [3.03, 16.49, 34.83], [1.5, 1.56, 33.59], [1.55, 17.86, 32.85], [1.52, 1.53, 31.71], [3.01, 17.71, 31.36], [3.03, 15.76, 31.56], [3.01, 0.33, 31.38], [1.36, 17.91, 30.33]], "relaxed_positions_A": [[4.52, 13.92, 6.86], [1.44, 13.93, 7.11], [6.01, 11.85, 7.26], [2.99, 11.54, 7.58], [2.52, 4.76, 7.48], [0.05, 4.12, 7.75], [3.07, 13.55, 7.93], [3.13, 15.15, 9.06], [4.84, 10.04, 9.14], [4.55, 12.76, 9.34], [0.01, 14.87, 9.03], [4.73, 5.74, 9.18], [4.27, 3.0, 9.28], [3.06, 4.81, 9.24], [0.11, 7.96, 9.24], [3.04, 17.58, 9.38], [3.22, 10.99, 9.5], [1.81, 12.62, 9.61], [1.93, 9.64, 9.84], [0.11, 0.86, 10.14], [1.55, 3.26, 9.6], [1.84, 6.12, 9.9], [2.66, 0.63, 9.96], [1.0, 17.02, 10.61], [3.06, 2.31, 10.81], [0.12, 11.46, 11.18], [3.58, 11.31, 11.36], [3.33, 4.32, 11.37], [4.4, 17.21, 11.39], [0.03, 4.67, 11.57], [3.09, 14.1, 11.54], [4.56, 1.75, 11.81], [5.83, 14.66, 11.75], [5.7, 7.68, 11.82], [3.01, 7.44, 11.84], [6.05, 16.65, 12.19], [1.67, 2.21, 12.12], [0.42, 18.24, 13.15], [1.21, 12.79, 13.28], [1.46, 15.67, 13.45], [3.03, 17.97, 13.45], [1.63, 8.8, 13.63], [1.17, 6.05, 13.65], [0.0, 7.84, 13.7], [3.03, 10.99, 13.76], [0.0, 1.24, 13.76], [6.07, 14.14, 13.82], [4.9, 15.94, 13.87], [4.44, 13.18, 13.89], [3.03, 4.02, 14.06], [4.61, 6.32, 14.07], [4.85, 9.19, 14.24], [5.65, 3.74, 14.37], [4.25, 0.06, 15.2], [0.0, 5.34, 15.3], [3.03, 14.71, 15.54], [0.42, 14.32, 15.66], [0.29, 7.41, 15.78], [1.4, 0.45, 15.8], [3.03, 7.53, 15.97], [0.0, 17.28, 15.97], [1.63, 4.88, 16.14], [2.74, 17.41, 16.17], [2.62, 10.5, 16.28], [6.07, 10.11, 16.41], [3.03, 19.48, 16.65], [4.85, 5.26, 16.75], [3.45, 1.58, 17.57], [4.25, 15.63, 17.71], [4.49, 18.5, 17.88], [0.0, 1.31, 17.88], [4.66, 11.64, 18.06], [4.2, 8.88, 18.07], [3.03, 10.68, 18.12], [0.0, 13.83, 18.19], [3.03, 4.08, 18.19], [3.03, 16.98, 18.25], [1.87, 18.77, 18.3], [1.4, 16.02, 18.32], [6.07, 6.85, 18.49], [1.58, 9.15, 18.5], [1.82, 12.02, 18.66], [2.62, 6.58, 18.8], [1.21, 2.89, 19.62], [3.03, 8.17, 19.72], [0.0, 17.54, 19.97], [3.45, 17.15, 20.09], [3.32, 10.24, 20.2], [4.44, 3.28, 20.23], [0.0, 10.37, 20.4], [3.03, 0.62, 20.4], [4.66, 7.71, 20.57], [5.78, 0.75, 20.6], [5.65, 13.34, 20.71], [3.03, 12.94, 20.83], [6.07, 2.82, 21.07], [1.82, 8.1, 21.17], [0.42, 4.41, 22.0], [1.21, 18.46, 22.14], [1.46, 1.84, 22.3], [3.03, 4.14, 22.31], [1.63, 14.47, 22.48], [1.17, 11.71, 22.5], [0.0, 13.51, 22.55], [3.03, 16.66, 22.61], [0.0, 6.91, 22.61], [6.07, 0.32, 22.68], [4.9, 2.11, 22.73], [4.44, 18.85, 22.74], [3.03, 9.69, 22.92], [4.61, 11.99, 22.92], [4.85, 14.86, 23.09], [5.65, 9.41, 23.22], [4.23, 6.03, 24.18], [0.01, 11.01, 24.2], [3.03, 0.76, 24.48], [0.37, 0.48, 24.53], [0.24, 13.02, 24.64], [1.32, 6.25, 24.7], [2.99, 13.41, 24.81], [0.03, 3.45, 24.72], [1.66, 10.52, 25.03], [2.77, 3.79, 24.93], [2.57, 16.05, 24.92], [6.01, 16.11, 25.03], [2.94, 5.79, 25.56], [4.98, 10.75, 25.76], [3.28, 7.46, 26.48], [4.39, 2.06, 26.3], [4.5, 4.86, 26.75], [5.87, 7.09, 26.43], [4.28, 17.91, 26.3], [4.31, 14.96, 26.81], [2.91, 16.68, 26.68], [5.93, 0.19, 27.12], [2.99, 10.08, 27.12], [3.08, 3.22, 27.05], [1.85, 4.93, 27.11], [1.5, 2.18, 26.95], [5.95, 12.83, 27.46], [1.53, 14.89, 27.03], [1.34, 17.71, 26.8], [2.98, 12.57, 27.53], [2.94, 14.28, 28.42], [6.07, 3.77, 28.48], [3.59, 2.93, 28.83], [3.07, 16.32, 28.6], [6.0, 16.21, 28.71], [4.49, 14.12, 29.54], [1.51, 14.13, 29.63], [4.53, 14.53, 49.14], [4.54, 11.28, 47.74], [6.05, 14.52, 47.99], [6.06, 12.5, 47.96], [6.06, 10.05, 47.95], [4.53, 14.52, 46.59], [4.54, 11.28, 45.83], [4.54, 14.53, 44.62], [6.05, 11.28, 44.54], [6.05, 9.32, 44.59], [6.06, 13.24, 44.58], [4.54, 11.27, 43.29], [4.54, 14.53, 42.61], [4.54, 11.28, 41.33], [6.05, 14.53, 41.33], [6.05, 12.56, 41.33], [6.05, 9.99, 41.32], [4.54, 14.52, 40.05], [4.54, 11.28, 39.36], [4.54, 14.53, 38.08], [6.05, 11.28, 38.08], [6.05, 9.31, 38.08], [6.05, 13.24, 38.08], [4.54, 11.27, 36.8], [4.54, 14.53, 36.12], [4.54, 11.28, 34.75], [6.05, 14.53, 34.8], [6.06, 12.54, 34.76], [6.05, 9.99, 34.84], [4.54, 14.56, 33.53], [4.54, 11.03, 32.75], [4.52, 14.4, 31.49], [6.06, 11.25, 31.37], [6.06, 9.2, 31.27], [6.04, 13.15, 31.77], [4.56, 11.14, 30.12], [4.53, 8.03, 49.14], [4.54, 4.78, 47.74], [6.05, 8.03, 47.99], [6.06, 6.0, 47.96], [6.06, 3.55, 47.95], [4.53, 8.02, 46.59], [4.54, 4.78, 45.83], [4.54, 8.03, 44.62], [6.05, 4.78, 44.54], [6.05, 2.82, 44.59], [6.06, 6.74, 44.58], [4.54, 4.77, 43.29], [4.54, 8.03, 42.61], [4.54, 4.78, 41.33], [6.05, 8.03, 41.33], [6.05, 6.06, 41.33], [6.05, 3.49, 41.32], [4.54, 8.02, 40.05], [4.54, 4.78, 39.36], [4.54, 8.03, 38.08], [6.05, 4.78, 38.08], [6.05, 2.81, 38.08], [6.05, 6.74, 38.08], [4.54, 4.77, 36.8], [4.54, 8.03, 36.12], [4.53, 4.78, 34.83], [6.06, 8.05, 34.88], [6.06, 6.07, 34.81], [6.06, 3.5, 34.82], [4.53, 8.06, 33.59], [4.52, 4.75, 32.87], [4.54, 8.04, 31.7], [0.01, 4.87, 31.69], [6.05, 2.84, 31.34], [0.02, 6.83, 31.68], [4.68, 5.07, 30.38], [4.53, 1.53, 49.14], [4.54, 17.77, 47.74], [6.05, 1.53, 47.99], [6.06, 19.0, 47.96], [6.06, 16.55, 47.95], [4.53, 1.52, 46.59], [4.54, 17.78, 45.83], [4.54, 1.53, 44.62], [6.05, 17.78, 44.54], [6.05, 15.82, 44.59], [6.06, 0.24, 44.58], [4.54, 17.77, 43.29], [4.54, 1.53, 42.61], [4.54, 17.77, 41.33], [6.05, 1.53, 41.33], [6.05, 19.06, 41.33], [6.05, 16.49, 41.32], [4.54, 1.52, 40.05], [4.54, 17.78, 39.36], [4.54, 1.53, 38.08], [6.05, 17.77, 38.08], [6.05, 15.81, 38.08], [6.05, 0.24, 38.08], [4.54, 17.77, 36.8], [4.54, 1.53, 36.12], [4.52, 17.77, 34.81], [6.04, 1.53, 34.87], [6.05, 19.07, 34.82], [6.05, 16.52, 34.8], [4.54, 1.57, 33.53], [4.47, 17.87, 32.84], [4.47, 1.59, 31.58], [6.03, 17.83, 31.66], [6.03, 15.81, 31.51], [6.03, 0.4, 31.48], [4.65, 17.96, 30.3], [1.5, 14.53, 49.14], [1.5, 11.28, 47.74], [3.02, 14.52, 47.99], [3.02, 12.5, 47.96], [3.02, 10.05, 47.95], [1.5, 14.52, 46.59], [1.5, 11.28, 45.83], [1.5, 14.53, 44.62], [3.02, 11.28, 44.54], [3.02, 9.32, 44.59], [3.02, 13.24, 44.58], [1.5, 11.27, 43.29], [1.5, 14.53, 42.61], [1.5, 11.28, 41.33], [3.02, 14.53, 41.33], [3.02, 12.56, 41.33], [3.02, 9.99, 41.32], [1.5, 14.52, 40.05], [1.5, 11.28, 39.36], [1.5, 14.53, 38.08], [3.02, 11.28, 38.08], [3.02, 9.31, 38.08], [3.02, 13.24, 38.08], [1.5, 11.27, 36.8], [1.5, 14.53, 36.12], [1.5, 11.28, 34.75], [3.02, 14.53, 34.79], [3.02, 12.55, 34.76], [3.02, 9.99, 34.85], [1.49, 14.57, 33.55], [1.51, 11.02, 32.75], [1.5, 14.42, 31.55], [3.03, 11.26, 31.34], [3.04, 9.21, 31.27], [3.01, 13.13, 31.79], [1.49, 11.12, 30.12], [1.5, 8.03, 49.14], [1.5, 4.78, 47.74], [3.02, 8.03, 47.99], [3.02, 6.0, 47.96], [3.02, 3.55, 47.95], [1.5, 8.02, 46.59], [1.5, 4.78, 45.83], [1.5, 8.03, 44.62], [3.02, 4.78, 44.54], [3.02, 2.82, 44.59], [3.02, 6.74, 44.58], [1.5, 4.77, 43.29], [1.5, 8.03, 42.61], [1.5, 4.78, 41.33], [3.02, 8.03, 41.33], [3.02, 6.06, 41.33], [3.02, 3.49, 41.32], [1.5, 8.02, 40.05], [1.5, 4.78, 39.36], [1.5, 8.03, 38.08], [3.02, 4.78, 38.08], [3.02, 2.81, 38.08], [3.02, 6.74, 38.08], [1.5, 4.77, 36.8], [1.5, 8.03, 36.12], [1.52, 4.78, 34.84], [3.02, 8.05, 34.89], [3.03, 6.08, 34.85], [3.02, 3.49, 34.86], [1.52, 8.08, 33.6], [1.55, 4.77, 32.88], [1.52, 8.08, 31.71], [3.05, 4.8, 31.39], [2.97, 2.84, 31.6], [3.02, 6.8, 31.55], [1.43, 4.93, 30.36], [1.5, 1.53, 49.14], [1.5, 17.77, 47.74], [3.02, 1.53, 47.99], [3.02, 19.0, 47.96], [3.02, 16.55, 47.95], [1.5, 1.52, 46.59], [1.5, 17.78, 45.83], [1.5, 1.53, 44.62], [3.02, 17.78, 44.54], [3.02, 15.82, 44.59], [3.02, 0.24, 44.58], [1.5, 17.77, 43.29], [1.5, 1.53, 42.61], [1.5, 17.77, 41.33], [3.02, 1.53, 41.33], [3.02, 19.06, 41.33], [3.02, 16.49, 41.32], [1.5, 1.52, 40.05], [1.5, 17.78, 39.36], [1.5, 1.53, 38.08], [3.02, 17.77, 38.08], [3.02, 15.81, 38.08], [3.02, 0.24, 38.08], [1.5, 17.77, 36.8], [1.5, 1.53, 36.12], [1.51, 17.77, 34.81], [3.02, 1.53, 34.86], [3.02, 19.08, 34.86], [3.01, 16.5, 34.84], [1.49, 1.56, 33.58], [1.53, 17.88, 32.84], [1.5, 1.55, 31.68], [3.0, 17.71, 31.3], [3.01, 15.77, 31.57], [2.99, 0.34, 31.37], [1.35, 17.92, 30.31]], "largest_force_eV_per_A": 0.051}, "notes_on_the_results": {"warnings": ["Ba₄Ta₂O₉'s bare levels, and so the dipole, are those of its partly filled plane, and may be far from a real surface's. So may the line-up, where the crystals hardly bond.", "Alone, the slab of Ba₄Ta₂O₉ has rearranged, moving an atom of Ba by 1.3 Å. Its bare levels are that slab's, and the work is measured against it."]}, "run_times": ["structure search with the learned potential PET-MAD and D3 (366 atoms): 638 s on 16 vCPUs (Intel Xeon).", "r²SCAN+rVV10 potentials and edges of a bulk crystal in our DFT code, 2 runs (6 to 30 atoms): 3 to 9 s each on 16 vCPUs (AMD EPYC).", "HSE06 band edges of a bulk crystal in our DFT code (30 atoms): 21 s on 60 vCPUs (AMD EPYC).", "HSE06 band edges of a bulk crystal in our DFT code (6 atoms): 5 s on 16 vCPUs (Intel Xeon).", "r²SCAN+rVV10 relaxation of a slab in our DFT code (366 atoms): 2,360 s on 60 vCPUs (Intel Xeon).", "r²SCAN+rVV10 single point of a slab in our DFT code (366 atoms): 568 s on 60 vCPUs (Intel Xeon).", "r²SCAN+rVV10 relaxation of a slab in our DFT code, 2 runs (150 to 216 atoms): 369 to 557 s each on 16 vCPUs (Intel Xeon).", "r²SCAN+rVV10 single point of a slab in our DFT code, 2 runs (150 to 216 atoms): 187 to 253 s each on 16 vCPUs (Intel Xeon)."]}